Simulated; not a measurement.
{"subject": "Segregation of Ga to the Σ3 (111)[1-10] symmetric tilt boundary of Cu (fcc)", "series": ["Guests at the Σ3 (111)[1-10] symmetric tilt boundary of Cu (fcc), in which the guest changes", "Ga at the grain boundaries of Cu (fcc), in which the boundary changes", "Ga at the Σ3 (111)[1-10] symmetric tilt boundary of fcc metals, in which the host changes"], "method": "Plane-wave PAW r²SCAN, at a cutoff of 450 eV, with no spin–orbit coupling, zero-point energy or entropy. The periodic cell has 144 sites and one guest for every 0.66 nm² of the boundary, 8.8 Å from its images. Its size is fixed, and its second boundary, whose atoms are held, is 12.4 Å away. The learned potential PET-MAD proposed forms at the boundary from 15 starts. r²SCAN relaxed 2 of those forms, mostly the likeliest to be lowest. The perfect crystal, in a cell of 108 sites, was searched likewise. The starts had the guest both on sites and in holes, and an atom that it replaces goes to the perfect crystal. A guest beside a vacancy wasn't tried, and a large one may lie lower there. Relaxations ran to 0.015 eV/Å, looser than the program's default, on 6 k-points with a Gaussian smearing of 0.25 eV. Each energy is a single point on 35 k-points, at a smearing of 0.15 eV, with a search for lower electronic states, extrapolated to no smearing. In those the program solves a few k-points and interpolates to the rest, which isn't its default, and the search's trials take a coarser mesh. The other cells' meshes are about as dense. The other methods are such single points on r²SCAN's lowest structures, scaled to their own volume of Cu: PBEsol (360 eV, lengths × 0.9964) and RPBE (360 eV, lengths × 1.0269). Neighbours are an element's atoms up to 1.25 times as far as its nearest. A segregation energy is a form's energy less that of the guest's lowest form in the perfect crystal, so a negative one means that the boundary binds it. Whether the guest would dissolve or precipitate isn't tested.", "known_errors": "In our tests on 14 cases in metals, twice the area moved the lowest segregation energy by 0.04 eV on average (6% of the mean size, and at most 0.20 eV), and the change in the work of separation by 0.05 eV on average (5% of the mean size, and at most 0.39 eV). Harder searches on other potentials found a form over 0.05 eV lower, in the bulk or at the boundary, in none of 40 random cases, and on the faces in 1 of 40.", "lab_check": "This sort missed its lab check, of segregation energies in metals. Differences between guests' enthalpies in one metal were off by 0.43 eV, or 139% of their measured size. The median of three of our higher-energy boundaries stood for a polycrystal. Ours is the lowest site's energy at 0 K, while a measurement is made hot, and averages over many sites.", "clean_boundary": {"method": "r²SCAN", "crystal": "fcc", "sigma": 3, "disorientation_deg": 60.0, "energy_J_m2": 0.024, "excess_volume_A": -0.0, "work_of_separation_J_m2": 3.15, "roomiest_hole_radius_A": 1.79, "roomiest_hole_radius_in_the_bulk_A": 1.79, "repeat_in_coincidence_cells": 1, "found_by": "A search of 3,379 trials on interatomic potentials, ranked by the learned PET-MAD, varied the grains' slide, the boundary's number of atoms and its repeat, at the crystal's composition. r²SCAN relaxed the lowest candidates, and this is the lowest of those that ended soundly, or the simplest that ties with it."}, "in_the_perfect_crystal": [{"form": "in place of Cu", "r²SCAN": {"site_without_the_guest": {"neighbours": "12 Cu at a mean 2.53 Å", "Voronoi_volume_A3": 11.4}, "guest_to_neighbours_A": {"Cu": [2.55, 2.55, 2.55, 2.55, 2.55, 2.55, 2.55, 2.55, 2.55, 2.55, 2.55, 2.55]}, "guest_Voronoi_volume_A3": 11.7, "largest_move_of_the_host_A": 0.02, "guest_Bader_charge_e": 0.27}}], "at_the_boundary": [{"form": "in place of Cu, on the plane", "such_places_per_nm2": 18.06, "r²SCAN": {"site_without_the_guest": {"neighbours": "12 Cu at a mean 2.53 Å", "Voronoi_volume_A3": 11.4}, "guest_to_neighbours_A": {"Cu": [2.54, 2.54, 2.54, 2.54, 2.55, 2.55, 2.55, 2.55, 2.55, 2.55, 2.55, 2.55]}, "guest_Voronoi_volume_A3": 11.7, "largest_move_of_the_host_A": 0.05, "guest_Bader_charge_e": 0.27, "segregation_energy_eV": 0.0}}, {"form": "in place of Cu, 2.1 Å from the plane", "such_places_per_nm2": 36.13, "r²SCAN": {"site_without_the_guest": {"neighbours": "12 Cu at a mean 2.53 Å", "Voronoi_volume_A3": 11.4}, "guest_to_neighbours_A": {"Cu": [2.54, 2.54, 2.55, 2.55, 2.55, 2.55, 2.55, 2.55, 2.55, 2.55, 2.55, 2.55]}, "guest_Voronoi_volume_A3": 11.7, "largest_move_of_the_host_A": 0.05, "guest_Bader_charge_e": 0.27, "segregation_energy_eV": 0.02}}], "lowest_form": {"segregation_energy_eV": {"r²SCAN": 0.0, "PBEsol": 0.0, "RPBE": 0.0}, "agreement": "In r²SCAN, PBEsol and RPBE the value is within 0.05 eV of zero."}, "cohesion": {"method": "The cell is parted at the weakest cut that was found for the clean boundary (others may be as weak) by 13 Å of vacuum, with a dipole correction, and relaxed. The change in the work of separation is the guest's energy on the faces less that in its lowest form at the boundary (Rice and Wang's measure), so a positive one strengthens it and a negative one embrittles it. This is ideal brittle parting, with no plasticity, and it matters only as far as the guest gathers there. r²SCAN relaxed 2 of the potential's forms on the faces.", "lab_check": "This sort passed its lab check, of the sign of a guest's effect on cohesion in metals. Most of those measurements are loose, and the size of the change is unchecked.", "with_the_guest_in_its_lowest_form_on_or_just_under_either_face": {"form": "in place of Cu, 0.2 Å beyond the outermost plane of a face", "r²SCAN": {"site_without_the_guest": {"neighbours": "9 Cu at a mean 2.52 Å"}, "guest_to_neighbours_A": {"Cu": [2.54, 2.54, 2.54, 2.54, 2.54, 2.54, 2.69, 2.69, 2.7]}, "largest_move_of_the_host_A": 0.03, "guest_Bader_charge_e": 0.19, "change_in_work_function_eV": -0.01, "segregation_energy_eV": -0.49}, "change_in_work_of_separation_eV_per_guest": {"r²SCAN": -0.49, "PBEsol": -0.47, "RPBE": -0.39}, "at_this_coverage": {"r²SCAN": {"J_m2": -0.12, "percent_of_the_clean_work": -3.8}}, "agreement": "The methods agree on the sign. In r²SCAN, PBEsol and RPBE it lowers the work of separation of the boundary. They span 0.10 eV, or 20% of the largest."}, "with_the_guest_left_where_that_cut_finds_it": "the same form"}, "structure": {"about": "The lowest form at the boundary, relaxed in r²SCAN, in Å, from the guest outwards. The boundary is normal to z.", "cell": [[7.585, -4.379, 0.0], [7.585, 4.379, 0.0], [0.0, 0.0, 24.772]], "atoms": "Ga 0.00 0.00 0.00; Cu 2.54 0.00 0.00; Cu 1.27 -2.20 0.00; Cu 1.27 2.20 0.00; Cu -1.27 -2.20 0.00; Cu -1.27 2.20 0.00; Cu -2.55 0.00 0.00; Cu -1.27 0.73 -2.08; Cu -1.27 0.73 2.09; Cu 0.00 -1.47 -2.08; Cu 1.28 0.73 -2.08; Cu 1.28 0.73 2.08; Cu 0.01 -1.47 2.08; Cu 0.00 2.92 2.08; Cu -2.53 -1.47 2.08; Cu 0.00 2.92 -2.08; Cu -2.53 -1.47 -2.08; Cu 2.54 -1.46 -2.08; Cu 2.54 -1.47 2.08; Cu 3.79 2.19 0.00; Cu 0.00 -4.38 0.00; Cu -3.79 2.19 0.00; Cu -2.53 2.92 2.07; Cu -3.79 0.73 2.07; Cu -2.53 2.92 -2.07; Cu -3.79 0.73 -2.07; Cu -1.25 -0.74 -4.14; Cu 0.01 1.45 -4.14; Cu 0.01 1.45 4.14; Cu -1.25 -0.74 4.14; Cu 3.80 0.73 -2.07; Cu 3.80 0.73 2.07; Cu 1.27 -0.74 -4.14; Cu 1.27 -0.74 4.14; Cu 5.06 0.00 0.00; Cu -5.06 0.00 0.00; Cu -2.52 1.45 4.14; Cu -2.52 1.46 -4.14; Cu 0.01 -2.93 -4.14; Cu 2.54 1.46 -4.14; Cu 2.54 1.46 4.14; Cu 0.01 -2.93 4.14; Cu -5.05 -1.46 2.07; Cu -5.05 -1.46 -2.07; Cu -1.26 3.64 4.14; Cu -1.26 3.64 -4.14; Cu -3.78 -0.73 4.14; Cu -3.78 -0.73 -4.14; Cu 1.27 3.64 -4.14; Cu -2.52 -2.92 -4.14; Cu 1.28 3.64 4.14; Cu -2.52 -2.93 4.14; Cu 3.80 -0.73 -4.14; Cu 3.80 -0.73 4.14; Cu 0.01 -0.01 -6.20; Cu 0.01 -0.01 6.20; Cu -6.32 0.72 -2.07; Cu -6.32 0.72 2.07; Cu -5.05 1.45 4.14; Cu -5.05 1.45 -4.14; Cu -1.25 2.18 6.20; Cu -1.25 2.18 -6.20; Cu -2.51 -0.01 -6.20; Cu -2.51 -0.01 6.20; Cu -1.25 -2.20 -6.20; Cu 1.28 2.18 -6.20; Cu 6.33 0.72 -2.07; Cu 6.33 0.72 2.07; Cu 1.28 2.18 6.20; Cu -1.25 -2.20 6.20; Cu 1.28 -2.20 -6.20; Cu 2.54 -0.01 -6.20; Cu 2.54 -0.01 6.20; Cu 1.28 -2.20 6.20; Cu -3.78 2.18 6.20; Cu -3.78 2.18 -6.20; Cu 0.01 4.37 -6.20; Cu -3.78 -2.20 -6.20; Cu 0.01 4.37 6.20; Cu -3.78 -2.20 6.20; Cu -5.04 -0.01 -6.20; Cu -5.04 -0.01 6.20; Cu 5.07 -0.01 -6.20; Cu 5.07 -0.01 6.20; Cu -1.25 0.72 8.26; Cu -1.25 0.72 -8.26; Cu 0.02 -1.47 -8.26; Cu 1.28 0.72 -8.26; Cu 0.02 -1.47 8.26; Cu 1.28 0.72 8.26; Cu -2.51 -1.47 -8.26; Cu 0.02 2.91 -8.26; Cu 0.02 2.91 8.26; Cu -2.51 -1.47 8.26; Cu 2.55 -1.47 8.26; Cu 2.55 -1.47 -8.26; Cu -2.51 2.91 -8.26; Cu -3.77 0.72 -8.26; Cu -2.51 2.91 8.26; Cu -3.77 0.72 8.26; Cu -1.24 -3.66 -8.26; Cu 2.55 2.91 -8.26; Cu 2.55 2.91 8.26; Cu 3.81 0.72 8.26; Cu 3.81 0.72 -8.26; Cu -6.30 0.72 -8.26; Cu -6.30 0.72 8.26; Cu -1.24 -0.74 -10.32; Cu 0.03 1.44 -10.32; Cu 0.03 1.45 10.32; Cu -1.24 -0.74 10.32; Cu 1.29 -0.74 10.32; Cu 1.29 -0.74 -10.32; Cu 6.34 0.72 8.26; Cu -2.50 1.45 -10.32; Cu -2.50 1.45 10.32; Cu 0.03 -2.94 -10.32; Cu 2.55 1.45 -10.32; Cu 0.02 -2.93 10.32; Cu 2.55 1.45 10.32; Cu -3.77 -0.75 -10.32; Cu -1.24 3.63 -10.32; Cu -3.77 -0.74 10.32; Cu -1.24 3.64 10.32; Cu -2.50 -2.93 -10.32; Cu 1.29 3.63 -10.32; Cu 1.29 3.63 10.32; Cu 3.82 -0.74 10.32; Cu 3.82 -0.74 -10.32; Cu -5.03 1.44 -10.32; Cu -5.03 1.45 10.32; Cu 5.08 1.45 10.32; Cu 0.03 -0.02 12.39; Cu -1.23 2.17 12.39; Cu -2.50 -0.02 12.39; Cu 1.30 2.17 12.39; Cu -1.23 -2.21 12.39; Cu 1.30 -2.21 12.39; Cu 2.56 -0.02 12.39; Cu -3.76 2.17 12.39; Cu -3.76 -2.21 12.39; Cu 0.03 4.36 12.39; Cu -5.02 -0.02 12.39; Cu 5.09 -0.02 12.39"}, "run_times": ["relaxations with the learned potential PET-MAD, which propose the guest's sites, 3 runs (108 to 144 atoms): 109 to 155 s each on 16 vCPUs (AMD EPYC, Intel Xeon).", "r²SCAN relaxation, 8 runs (108 to 144 atoms): 95 to 595 s each on 8 vCPUs (AMD EPYC, Intel Xeon).", "r²SCAN single point, with a search for lower electronic states, in the DFT code, 6 runs (108 to 144 atoms): 354 to 2,705 s each on 16 vCPUs (AMD EPYC, Intel Xeon).", "PBEsol stresses of the perfect crystal, for its lattice, in the DFT code (1 atoms): 4 s on 16 vCPUs (AMD EPYC).", "PBEsol single point, with a search for lower electronic states, in the DFT code, 2 runs (108 atoms): 319 to 649 s each on 8 vCPUs (AMD EPYC, Intel Xeon).", "RPBE stresses of the perfect crystal, for its lattice, in the DFT code (1 atoms): 5 s on 16 vCPUs (AMD EPYC).", "RPBE single point, with a search for lower electronic states, in the DFT code, 2 runs (108 atoms): 466 to 507 s each on 8 vCPUs (AMD EPYC).", "PBEsol single point, with a search for lower electronic states, in the DFT code, 2 runs (144 atoms): 31 s each on one H100.", "PBEsol single point, with a search for lower electronic states, in the DFT code (144 atoms): 351 s on 16 vCPUs (AMD EPYC).", "RPBE single point, with a search for lower electronic states, in the DFT code, 2 runs (144 atoms): 25 to 32 s each on one H100.", "RPBE single point, with a search for lower electronic states, in the DFT code (144 atoms): 362 s on 16 vCPUs (AMD EPYC).", "r²SCAN relaxation (144 atoms): 144 s on 16 vCPUs (AMD EPYC).", "r²SCAN relaxation, 3 runs (144 atoms): 13 to 17 s each on one H100.", "r²SCAN single point, with a search for lower electronic states, in the DFT code (144 atoms): 75 s on one H100.", "PBEsol single point, with a search for lower electronic states, in the DFT code (144 atoms): 35 s on one H200.", "RPBE single point, with a search for lower electronic states, in the DFT code (144 atoms): 42 s on one H200."]}